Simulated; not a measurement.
{"material": "amorphous Si₅₄Mg₄₀Ti₆ oxynitride with 25% N", "family": "silicate, aluminate and oxynitride glasses", "design": {"Al": 0, "Mg": 40, "Sr": 0, "La": 0, "Y": 0, "Sc": 0, "Ta": 0, "Ti": 6, "nitrogen": 25}, "nominal_atomic_percent": {"Si": 22.29, "Mg": 16.51, "Ti": 2.48, "O": 44.04, "N": 14.68}, "method": "One small cell of this glass, which a learned potential quenched from the melt. r²SCAN in the DFT code relaxed the atoms without spin, in a cell whose volume the potential had set, and HSE06 was run on the result. A gap lies between a cell's highest filled and lowest empty levels at Γ, so tail and defect states count. The formation energy is from the elements' crystals and O₂ and N₂ molecules, with no correction. The quench is many orders of magnitude faster than any real melt's, and the glass has no hydrogen or pores, so a deposited film may be denser or lighter. This composition may crystallise, unmix or lose nitrogen when it is really melted.", "check_against_measurements": "None of these values has been checked against measurements.", "atoms_in_the_cell": {"Mg": 14, "N": 12, "O": 36, "Si": 18, "Ti": 2}, "shows_crystalline_order": false, "formation_energy_ev_per_atom": -2.441, "r2scan_gap_ev": 2.432, "hse06_gap_ev": 3.598, "relaxation": {"converged": true, "steps": 5, "energy_change_ev": -0.102, "largest_force_left_ev_per_angstrom": 0.06}, "structure_from_the_learned_potential": {"cubic_cell_side_angstrom": 10.007, "positions_angstrom": {"Mg": [[7.508, 1.063, 0.596], [1.141, 2.153, 5.606], [2.436, 0.66, 2.992], [2.032, 6.849, 8.753], [8.924, 3.78, 2.251], [1.962, 9.981, 8.011], [8.839, 3.497, 5.522], [1.354, 7.647, 3.719], [8.993, 7.725, 0.466], [8.874, 0.09, 8.019], [3.668, 0.145, 0.203], [5.771, 7.094, 9.832], [8.703, 5.243, 8.886], [6.203, 0.544, 4.222]], "N": [[3.675, 3.764, 2.052], [4.571, 6.181, 8.067], [5.736, 8.556, 7.461], [4.15, 3.463, 6.736], [5.443, 5.06, 4.657], [3.427, 3.673, 9.098], [0.826, 4.481, 2.096], [2.1, 5.479, 7.291], [7.907, 9.896, 3.189], [6.203, 2.584, 1.181], [0.32, 9.247, 4.668], [6.966, 0.946, 8.396]], "O": [[1.665, 0.542, 9.977], [9.439, 1.842, 4.404], [7.191, 7.976, 1.228], [8.287, 8.596, 6.543], [2.635, 5.847, 0.553], [2.662, 5.683, 4.129], [5.342, 5.068, 0.378], [7.118, 6.352, 6.151], [2.281, 2.282, 4.015], [4.551, 6.765, 2.865], [0.257, 6.234, 9.735], [7.204, 3.668, 8.811], [2.887, 8.773, 3.033], [9.276, 2.068, 0.852], [0.807, 4.125, 5.216], [9.11, 2.039, 7.378], [0.394, 6.869, 5.687], [9.177, 9.691, 0.022], [0.57, 7.23, 1.961], [5.519, 0.905, 6.016], [4.272, 0.953, 8.374], [4.37, 8.394, 0.742], [0.526, 0.409, 2.355], [4.135, 7.357, 5.525], [2.128, 1.745, 7.259], [5.349, 2.272, 3.744], [8.048, 4.625, 4.095], [3.977, 1.107, 1.829], [5.555, 9.054, 3.061], [7.941, 4.815, 0.858], [9.372, 4.875, 7.103], [7.284, 7.154, 3.735], [3.048, 8.386, 7.882], [0.45, 9.011, 7.456], [7.633, 7.022, 8.691], [7.04, 3.089, 6.329]], "Si": [[0.226, 0.751, 0.75], [0.735, 5.328, 6.367], [7.119, 8.453, 2.768], [4.29, 7.578, 7.17], [7.17, 7.564, 7.213], [3.598, 4.85, 7.704], [5.67, 0.298, 7.504], [1.027, 5.878, 1.18], [9.898, 8.42, 6.048], [7.574, 2.422, 7.764], [6.637, 3.988, 0.375], [9.457, 0.346, 3.718], [3.721, 4.541, 0.553], [3.459, 2.41, 7.914], [4.196, 6.188, 4.359], [7.034, 5.791, 4.597], [4.262, 8.275, 2.363], [4.812, 2.469, 2.166]], "Ti": [[2.109, 4.003, 3.346], [5.433, 3.276, 5.387]]}}, "structure_relaxed_by_dft": {"cubic_cell_side_angstrom": 10.007, "positions_angstrom": {"Mg": [[7.519, 1.053, 0.621], [1.141, 2.175, 5.57], [2.432, 0.663, 2.984], [2.021, 6.829, 8.738], [8.931, 3.741, 2.26], [1.975, 9.976, 7.991], [8.837, 3.534, 5.54], [1.349, 7.652, 3.736], [9.004, 7.709, 0.494], [8.878, 0.097, 8.029], [3.661, 0.149, 0.209], [5.774, 7.06, 9.836], [8.707, 5.226, 8.883], [6.197, 0.555, 4.235]], "N": [[3.674, 3.754, 2.043], [4.583, 6.17, 8.084], [5.737, 8.548, 7.491], [4.116, 3.456, 6.681], [5.423, 5.088, 4.666], [3.45, 3.662, 9.061], [0.832, 4.465, 2.097], [2.101, 5.474, 7.266], [7.914, 9.9, 3.158], [6.219, 2.585, 1.2], [0.322, 9.293, 4.693], [6.965, 0.946, 8.407]], "O": [[1.667, 0.528, 9.97], [9.407, 1.876, 4.358], [7.185, 7.962, 1.232], [8.28, 8.601, 6.548], [2.644, 5.821, 0.535], [2.64, 5.727, 4.115], [5.353, 5.066, 0.404], [7.119, 6.347, 6.163], [2.256, 2.287, 3.977], [4.563, 6.79, 2.881], [0.264, 6.225, 9.74], [7.229, 3.658, 8.827], [2.885, 8.785, 3.039], [9.281, 2.057, 0.851], [0.801, 4.135, 5.196], [9.091, 2.038, 7.356], [0.398, 6.881, 5.67], [9.181, 9.68, 0.035], [0.59, 7.213, 1.969], [5.509, 0.864, 6.021], [4.251, 0.934, 8.367], [4.376, 8.396, 0.756], [0.533, 0.406, 2.353], [4.125, 7.369, 5.55], [2.119, 1.74, 7.235], [5.333, 2.273, 3.76], [8.037, 4.639, 4.119], [3.993, 1.095, 1.833], [5.558, 9.073, 3.063], [7.96, 4.816, 0.859], [9.369, 4.902, 7.094], [7.284, 7.167, 3.747], [3.054, 8.375, 7.91], [0.45, 8.99, 7.471], [7.648, 7.012, 8.694], [7.016, 3.075, 6.327]], "Si": [[0.231, 0.741, 0.751], [0.735, 5.324, 6.346], [7.109, 8.457, 2.767], [4.297, 7.57, 7.198], [7.179, 7.559, 7.224], [3.602, 4.854, 7.677], [5.673, 0.29, 7.516], [1.039, 5.864, 1.18], [9.899, 8.42, 6.048], [7.566, 2.424, 7.762], [6.649, 3.99, 0.393], [9.455, 0.367, 3.709], [3.729, 4.514, 0.534], [3.46, 2.396, 7.879], [4.169, 6.218, 4.364], [7.031, 5.805, 4.606], [4.262, 8.293, 2.375], [4.819, 2.468, 2.18]], "Ti": [[2.118, 4.013, 3.329], [5.424, 3.316, 5.382]]}}, "run_times": ["a learned potential's quench at 7 K/ps in LAMMPS, 4 melts to a run, 4 runs (395 to 397 atoms): 3,878 to 3,921 s each on 4 vCPUs (AMD EPYC).", "a learned potential's quench of 6 small cells in LAMMPS (80 atoms): 218 s on 4 vCPUs (AMD EPYC).", "r²SCAN relaxation, 6 runs (80 to 82 atoms): 19 to 42 s each on 16 vCPUs (AMD EPYC, Intel Xeon).", "r²SCAN single point, 6 runs (80 to 82 atoms): 6 to 24 s each on 16 vCPUs (AMD EPYC, Intel Xeon).", "HSE06 single point, 6 runs (80 to 82 atoms): 14 to 31 s each on 16 vCPUs (AMD EPYC, Intel Xeon)."]}